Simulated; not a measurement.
{"reaction": "SiBr4 + CH3SH → SiBr3SCH3 + HBr", "what": "Protolysis in the gas: the CH3S of CH3SH takes the place of Br on Si, and that leaves with its H.", "about": "One reaction of two uncharged molecules in the gas. The first is a precursor for atomic layer or chemical vapour deposition, a fragment of one or the product of its earlier exchanges, and the other a co-reactant, etchant, by-product or radical that it may meet. Such reactions run where doses overlap, and are only analogues of those on a surface. The reaction was listed by rule, so the same pair may react faster in another way, and its molecules may never have been made. Each is taken as a monomer, though some, such as BH3 and many of Al's, dimerise. Formulas show which atoms are joined, and no multiple bonds.", "method": {"program": "PySCF 2.15.1, in Gaussian basis sets with density fitting. Elements beyond Kr have scalar-relativistic core potentials, and lighter ones no relativity.", "search": "The learned potential OrbMol-v2 searched each molecule's shapes, conformers and spins. It sought the path from random guesses with the bonds half made, and by drawing the free molecules together, and followed each saddle down on both sides. Isomers of one complex are taken to interconvert freely.", "structures": "The lowest few forms of each molecule and the lowest path's saddles were relaxed in ωB97X-D3(BJ), in def2-TZVP with def2-SVP on C and H. So were that path's intermediates, and the reactants' complex and the deepest one where the potential binds them by over 34 kJ/mol, in one whole spin. That functional also gave the harmonic vibrations (by finite differences), the dipoles, the Mayer bond orders and the Hirshfeld charges, whose free atoms are spherical, spin-restricted Hartree–Fock ones.", "energies": "Single points on those structures in def2-TZVPD, with no counterpoise correction. ωB97M-V is the main method, and each molecule has the spin that is lowest in it. Open shells are unrestricted, and so is a singlet saddle, pair's complex or molecule with a partly filled d shell, where ωB97X-D3(BJ) finds that lower. Those states were tested for stability only in that functional, from which the others start. The d⁰ molecules of Cr, Ru and Os were tested too, unless a doubt says otherwise, but are taken as open shells only where all four functionals prefer that by 8 kJ/mol or more, since exact exchange favours it. Other singlet molecules are restricted and untested. r²SCAN has no exact exchange, and usually puts barriers too low. Spin–orbit coupling is left out, but for the levels of free O, OH and halogen atoms, which are from separate first-order PBE0 runs in our DFT code.", "CCSD(T)": "On restricted Hartree–Fock orbitals with a frozen core, in def2-TZVPP, plus MP2's change on going to def2-QZVPP. It isn't extrapolated to a complete basis. Transition metals' outer s and p shells, and the d shells of Ga to Br and In to I, are correlated in these valence bases with no counterpoise correction, which overbinds their saddles and complexes (by up to 26 kJ/mol, or 39%, in a few tests in MP2).", "thermal_terms": "Ideal gases at 1 bar, of rigid rotors with unscaled harmonic vibrations, each in one conformer. The entropy of modes under about 100 cm⁻¹ is damped by Grimme's formula. All the methods share these terms.", "rates": "Transition-state theory from the free reactants over each saddle, with Eckart's tunnelling. That is in series with their meeting, as hard spheres 5 Å across, and with the products' parting, by detailed balance with such a meeting (or for a single product, with its falling apart at kT/h). They're forward rates, in the limit of high pressure, with any complex in a steady state. An error of 10 kJ/mol changes one eightfold at 300 °C. The shared entropies' error can be tenfold too, and isn't in the spread."}, "known_errors": ["Against measurements on small molecules, ωB97M-V missed three of our five marks. Its reaction enthalpies are off by 7 kJ/mol on average (8%) in 27 cases with no transition metal, which passed, and by 20 (24%) in 14 with one, which missed. Its 16 rates of abstraction are off threefold on average, which passed. Its 12 other rates are off twentyfold, and their changes between like cases by 106%, which missed. The worst are its only two of transition metals: Ti(NMe2)4 with NH3 is ten million times too slow, for no known reason, and Fe(CO)4 with H2, which changes spin, 20,000 times too fast. Its 20 activation energies are off by 7 kJ/mol (42%), which missed. In that order CCSD(T), which lacks that Ti case, is off by 6%, 16%, elevenfold, eightfold and 21%. Four more cases have no calculated rate. Nearly all the rates are of silanes and germanes, and none is of Mo, W, Ru, Rh or Ir, nor of an exchange between centres, a silylation, an addition to an oxo or a transfer of O.", "In 47 random cases with a rate, most of them small, a separate search from other random starts gave one over ten times higher in 1 (2%), by 300,000 times, and over ten times lower in 2.", "DFT refines only the potential's lowest saddle for a stage, unless that fails. "], "molecules": {"SiBr4": {"spin": "singlet", "reacting_bonds": ["Si–Br 2.18 Å, order 1.26"], "charges_e": ["Si +0.25"], "dipole_D": 0.01, "symmetry_number": 12}, "CH3SH": {"spin": "singlet", "reacting_bonds": ["H–S 1.34 Å, order 0.98"], "dipole_D": 1.59, "symmetry_number": 1}, "SiBr3SCH3": {"spin": "singlet", "reacting_bonds": ["Si–S 2.09 Å, order 1.27"], "charges_e": ["Si +0.25"], "dipole_D": 1.94, "symmetry_number": 1}, "HBr": {"spin": "singlet", "reacting_bonds": ["H–Br 1.42 Å, order 0.99"], "dipole_D": 0.95, "symmetry_number": 1}}, "reaction_enthalpy_at_298_K_kJ_mol": {"ωB97M-V": 14.5, "PW6B95-D3(BJ)": 13.7, "PBE0-D3(BJ)": 11.3, "r²SCAN-D4": 12.7, "CCSD(T)": 12.9, "range": "3.2 kJ/mol, 25% of their mean size", "signs": "agree"}, "of_which_zero_point_kJ_mol": -3.8, "reaction_entropy_at_298_K_J_mol_K": -2.6, "ωB97M-V_reaction_free_energy_at_1_bar_kJ_mol": {"100 °C": 15.7, "200 °C": 16.2, "300 °C": 16.6, "400 °C": 16.9}, "paths": [{"whole_spin": "singlet", "tries": 192, "path": "The lowest found. A lower one may exist.", "stages": [{"saddle_between": "the reactants' complex and the products' complex, by descents in DFT", "imaginary_mode_cm-1": "373i", "enthalpy_over_the_free_reactants_at_298_K_kJ_mol": {"ωB97M-V": 112.6, "PW6B95-D3(BJ)": 101.0, "PBE0-D3(BJ)": 89.2, "r²SCAN-D4": 92.1, "CCSD(T)": 116.8, "range": "27.6 kJ/mol, 27% of their mean size", "signs": "agree"}, "of_which_zero_point_kJ_mol": -1.2, "entropy_at_298_K_J_mol_K": -159.0, "parting": ["Si–Br 2.85 Å, order 0.47", "H–S 1.46 Å, order 0.67"], "forming": ["Si–S 2.22 Å, order 0.90", "H–Br 1.89 Å, order 0.30"], "charge_on_the_first_reactants_atoms_e": -0.32, "structure_Å": "Br 0.00 0.00 0.00; Si 0.89 1.98 -0.15; Br 2.17 1.77 -2.00; Br -0.20 2.47 2.42; Br -0.28 3.72 -0.74; C 2.92 3.99 0.95; H 3.13 4.17 -0.11; H 3.78 4.27 1.57; H 2.02 4.53 1.27; S 2.66 2.22 1.17; H 1.67 2.30 2.25"}]}], "rates": {"°C": [100, 200, 300, 400], "log10_rate_constant_cm3_per_molecule_and_s": {"ωB97M-V": [-30.5, -27.1, -24.8, -23.2], "PW6B95-D3(BJ)": [-28.9, -25.8, -23.7, -22.3], "PBE0-D3(BJ)": [-27.2, -24.5, -22.7, -21.3], "r²SCAN-D4": [-27.6, -24.8, -22.9, -21.6], "CCSD(T)": [-31.1, -27.5, -25.2, -23.5], "range": [3.9, 3.0, 2.5, 2.2]}, "ωB97M-V_log10_chance_per_collision": [-21.0, -17.6, -15.4, -13.8], "ωB97M-V_limited_at_300_°C_by": "a saddle", "ωB97M-V_tunnelling_factor_at_the_highest_saddle": [1.1, 1.1, 1.0, 1.0]}, "doubts": ["Some of these results are doubtful; see the notes after them."], "notes_on_the_results": {"doubts": ["On the potential the singlet saddle's descent towards the reactants stops in a strained form, about 86 kJ/mol over them. The way between the two wasn't sought, so the barrier may be higher."]}, "run_times": ["search over shapes, conformers and spins, with the learned potential OrbMol-v2, 4 runs (2 to 9 atoms): 14 to 30 s each on 4 vCPUs (AMD EPYC).", "ωB97X-D3(BJ) relaxations and vibrations, and single points in four functionals, in PySCF, 2 runs (5 to 9 atoms): 312 to 624 s each on 8 vCPUs (AMD EPYC).", "ωB97X-D3(BJ) relaxations and vibrations, and single points in four functionals, in PySCF, 2 runs (2 to 6 atoms): 10 to 39 s each on 4 vCPUs (AMD EPYC).", "search for a reaction's path, with the learned potential OrbMol-v2, 2 runs (11 atoms): 209 to 555 s each on 16 vCPUs (AMD EPYC).", "ωB97X-D3(BJ) saddle search and vibrations, and single points in four functionals, in PySCF (11 atoms): 3,383 s on 8 vCPUs (AMD EPYC).", "CCSD(T) in a triple-zeta basis, and MP2 in that and a quadruple-zeta one, in PySCF (11 atoms): 4,509 s on 32 vCPUs (AMD EPYC).", "CCSD(T) in a triple-zeta basis, and MP2 in that and a quadruple-zeta one, in PySCF, 2 runs (5 to 9 atoms): 351 to 2,229 s each on 16 vCPUs (AMD EPYC).", "CCSD(T) in a triple-zeta basis, and MP2 in that and a quadruple-zeta one, in PySCF, 2 runs (2 to 6 atoms): 6 to 28 s each on 4 vCPUs (AMD EPYC)."]}